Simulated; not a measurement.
{"material": "Pm-3m TiRu(110) on P-62m SrAs(10-10)", "family": "metals on semiconductors and insulators", "design": {"substrate": "SrAs", "film": "TiRu", "fit": 1}, "method": "One abrupt interface between two stoichiometric slabs in vacuum, at 0 K, with the film strained to the substrate. Indices are on the axes of each space group's standard setting. Each crystal was relaxed beforehand in r²SCAN+rVV10 in VASP. The learned potential PET-MAD ranked its faces and endings, and with D3 chose the arrangement, and but for magnetic metals and some other magnets set the film's thinning and inner displacements and each slab's far face, which DFT holds as they are. r²SCAN+rVV10 in our DFT code (PAW, 480 eV, dipole correction) relaxed up to 6 Å on each side of the interface, and the same atoms of each slab alone, for up to three pairs of endings. The values are those of the pair with the highest work of separation less the cost of its two cuts, which is the potential's less what the bare slabs gain in DFT. Band edges are those of the unstrained bulk crystals in HSE06, plus any spin–orbit shift from r²SCAN in VASP, lined up by the atoms' potentials in each slab's middle, and followed to the interface along any field there.", "check_against_measurements": {"summary": "The barriers were compared with published measurements on 249 pairs, whatever face was measured and with a pair's two barriers related by its measured gap, and were 0.45 eV off for electrons and 0.53 for holes (root mean square), with the largest misses on wide gaps. Their differences between two substrates under one metal beat predicting none, though for electrons only narrowly without the gaps of over 5 eV, but those between two metals on one substrate didn't: they were 0.44 eV off against 0.38, though 70% of those measured at 0.2 eV or more had the right sign. The works were compared with those of 62 pairs, mostly from liquid drops on ceramics or glass and then raised by 28% (the median by which the solid metals' calculated surface energies exceed their liquids' measured surface tensions), and were 0.76 J/m² too high on average, most of all on nitrides, SiC and diamond, and their differences were worse than predicting none (1.04 against 0.54 J/m²). The dipole is unchecked. Where two metals' barriers were calculated to differ by 0.65 eV or more, the measured difference was typically a third of that, so a ranking of metals is the calculation's, and may not hold in real contacts. The 25 electron barriers that were calculated at 0.6 eV or less, with 1.5 eV or more for holes, were 0.5 eV too low on average. About a fifth of the library was added after this comparison: most of its magnets, ordered alloys and semimetals, every crystal of over 24 atoms, and those with Pr, Nd or a noble gas. Eleven electron barriers with those metals, seven of them Cr's, were then 0.77 eV off, or 0.43 without Cr on BN, which was 2.2 eV too low. Three more were stopped unfinished.", "properties": {"electron barrier": {"bar": "missed, with an error in a change of substrate of 0.63 eV, against a bar of 0.40 and 1.31 for predicting no change", "least_change_taken_as_resolved": "0.65 eV"}, "hole barrier": {"bar": "missed, with an error in a change of substrate of 0.80 eV, against a bar of 0.40 and 1.71 for predicting no change", "least_change_taken_as_resolved": "0.8 eV"}}, "failed": {"a barrier's change between two metals on one substrate": "an error of 0.44 eV, against a bar of 0.40 and 0.38 for predicting no change", "work of separation": "an error in a change of 1.04 J/m², against a bar of 0.45 and 0.54 for predicting no change"}}, "known_limit": "Against measurements of liquid metals on crystals with a gap, this method's works of separation did worse than predicting no change. They are those of ideal, clean faces, and can be many times the measured ones, above all on diamond, SiC and nitrides.", "warnings": ["Nothing tests how far the two crystals would react in time, or whether this interface could be grown. Other faces, endings or oxygen contents can give very different values."], "caution": "Some of these results are doubtful; see the notes after them.", "substrate": {"formula": "SrAs", "space_group": "P-62m", "lattice_lengths_A": [8.263, 8.263, 6.242], "face": "(10-10)", "cells_in_the_ending": 1, "outer_planes_before_relaxing": "SrAs₂, Sr at 0.3 Å, Sr₂As₂ at 2.5 Å", "on_the_relaxed_bare_face": "each element's outermost atom lies at a depth of 0.0 Å for Sr and 0.0 Å for As", "hse06_gap_eV": 0.57, "r2scan_rvv10_gap_without_spin_orbit_coupling_eV": 0.3, "spin_orbit_coupling_included": true, "bare_ionisation_energy_eV": 3.33, "bare_electron_affinity_eV": 2.76}, "film": {"formula": "TiRu", "space_group": "Pm-3m", "lattice_lengths_A": [3.064, 3.064, 3.064], "face": "(110)", "cells_in_the_ending": 1, "outer_planes_before_relaxing": "TiRu, TiRu at 2.2 Å", "on_the_relaxed_bare_face": "each element's outermost atom lies at a depth of 0.0 Å for Ti and 0.2 Å for Ru", "note": "The lattice lengths are the unstrained crystal's, and the bare levels the strained film's.", "bare_work_function_eV": 4.71}, "fit": "4 cells of TiRu(110) on 1 of SrAs(10-10), with [001] along [0001], in 51.6 Å² and 96 atoms; the film is strained by +1.9% and −4.6% in the plane and +2.3% along its normal", "values": {"electron_barrier_eV": -0.06, "hole_barrier_eV": 0.63, "work_of_separation_J_per_m2": 2.21, "shortest_distance_across_A": 2.61, "interface_dipole_eV": 2.01}, "standard_errors": {"electron_barrier_eV": 0.2, "hole_barrier_eV": 0.2, "interface_dipole_eV": 0.2}, "definitions": {"electron_barrier_eV": "The substrate's conduction edge less the Fermi level.", "hole_barrier_eV": "The Fermi level less the substrate's valence edge.", "work_of_separation_J_per_m2": "The energy to part the interface into two relaxed slabs, with the film still strained.", "shortest_distance_across_A": "The shortest distance between an atom of the substrate and one of the film.", "interface_dipole_eV": "How far joining raises the film's levels against the substrate's, from where a common vacuum level puts them.", "standard_errors": "Rough allowances for tied endings, a field in a slab, charge in r²SCAN's bands or a semimetal's gap on the k-mesh. They aren't statistical, and leave out the method's own error."}, "search": ["the learned potential PET-MAD, with D3's dispersion, relaxed 32 placings, and has a work of separation of 2.25 J/m² for this one", "SrAs ends, before relaxing and in one cell of its face, in SrAs₂, Sr at 0.3 Å, Sr₂As₂ at 2.5 Å", "TiRu ends, before relaxing and in one cell of its face, in TiRu, TiRu at 2.2 Å"], "other_endings": [], "bonding": "shortest distance across 2.61 Å (Ru–As, the film's atom first); contacts within 1.17 times their covalent radii and 0.7 Å of both atoms' shortest: Ru–As 3.9 per nm² at 2.61 Å, Ti–As 7.8 per nm² at 2.68–2.75 Å, Ti–Sr 5.8 per nm² at 2.90–3.52 Å, Ru–Sr 3.9 per nm² at 3.26–3.28 Å", "structure": {"cell_A": [[6.242, 0.0, 0.0], [0.0, 8.263, 0.0], [0.0, 0.0, 53.76]], "symbols": "Sr As As Sr Sr Sr As As Sr As As Sr Sr As As Sr Sr Sr As As Sr As As Sr Sr As As Sr Sr Sr As As Sr As As Sr Sr As As Sr Sr Sr As As Sr As As Sr Ti Ru Ti Ru Ti Ru Ti Ru Ti Ru Ti Ru Ti Ru Ti Ru Ti Ru Ti Ru Ti Ru Ti Ru Ti Ru Ti Ru Ti Ru Ti Ru Ti Ru Ti Ru Ti Ru Ti Ru Ti Ru Ti Ru Ti Ru Ti Ru", "substrate_atoms": 48, "positions_from_the_learned_potential_A": [[3.12, 2.33, 7.02], [4.99, 0.03, 7.1], [1.25, 0.03, 7.11], [0.0, 5.6, 7.24], [6.24, 1.59, 9.46], [3.12, 7.09, 9.4], [4.38, 4.14, 9.3], [1.87, 4.14, 9.3], [0.0, 5.41, 11.61], [4.97, 0.0, 11.77], [1.28, 0.0, 11.77], [3.12, 2.66, 11.93], [3.12, 6.8, 14.0], [4.97, 4.13, 14.16], [1.28, 4.13, 14.16], [0.0, 1.28, 14.32], [0.0, 5.7, 16.54], [3.12, 2.93, 16.54], [4.37, 0.0, 16.54], [1.88, 0.0, 16.54], [0.0, 1.28, 18.76], [4.97, 4.13, 18.93], [1.28, 4.13, 18.93], [3.12, 6.8, 19.08], [3.12, 2.66, 21.16], [4.97, 8.26, 21.31], [1.28, 8.26, 21.31], [0.0, 5.41, 21.48], [0.0, 1.57, 23.7], [3.12, 7.06, 23.7], [4.37, 4.13, 23.7], [1.88, 4.13, 23.7], [0.0, 5.41, 25.92], [4.97, 0.0, 26.08], [1.28, 0.0, 26.08], [3.12, 2.66, 26.24], [3.12, 6.8, 28.32], [4.97, 4.13, 28.47], [1.28, 4.13, 28.47], [0.0, 1.28, 28.64], [0.0, 5.65, 30.9], [3.12, 2.91, 30.9], [4.39, 0.01, 30.75], [1.86, 0.01, 30.75], [6.24, 1.25, 32.94], [4.85, 4.12, 33.41], [1.42, 4.11, 33.42], [3.12, 6.73, 33.06], [3.16, 5.19, 46.74], [4.72, 7.25, 46.58], [3.16, 7.25, 44.55], [4.72, 5.19, 44.48], [3.15, 5.19, 42.3], [4.72, 7.25, 42.28], [3.15, 7.25, 40.09], [4.71, 5.18, 40.1], [3.15, 5.12, 37.86], [4.72, 7.23, 37.92], [3.16, 7.27, 35.91], [4.71, 5.22, 35.73], [3.16, 1.06, 46.74], [4.72, 3.12, 46.58], [3.16, 3.12, 44.55], [4.72, 1.05, 44.48], [3.15, 1.05, 42.3], [4.72, 3.12, 42.28], [3.15, 3.12, 40.11], [4.71, 1.06, 40.09], [3.15, 1.12, 37.86], [4.71, 3.14, 37.86], [3.16, 3.05, 35.38], [4.71, 1.04, 35.79], [0.04, 5.19, 46.74], [1.6, 7.25, 46.58], [0.04, 7.25, 44.55], [1.59, 5.19, 44.48], [0.03, 5.19, 42.3], [1.59, 7.25, 42.28], [0.03, 7.25, 40.1], [1.59, 5.18, 40.1], [0.03, 5.17, 37.85], [1.59, 7.23, 37.92], [0.04, 7.22, 35.64], [1.59, 5.22, 35.72], [0.04, 1.06, 46.74], [1.6, 3.12, 46.58], [0.04, 3.12, 44.55], [1.59, 1.05, 44.48], [0.03, 1.05, 42.3], [1.59, 3.12, 42.28], [0.03, 3.12, 40.09], [1.59, 1.06, 40.09], [0.03, 1.06, 37.84], [1.59, 3.14, 37.86], [0.03, 3.11, 35.58], [1.59, 1.04, 35.78]], "relaxed_positions_A": [[3.12, 2.33, 7.02], [4.99, 0.03, 7.1], [1.25, 0.03, 7.11], [0.0, 5.6, 7.24], [6.24, 1.59, 9.46], [3.12, 7.09, 9.4], [4.38, 4.14, 9.3], [1.87, 4.14, 9.3], [0.0, 5.41, 11.61], [4.97, 0.0, 11.77], [1.28, 0.0, 11.77], [3.12, 2.66, 11.93], [3.12, 6.8, 14.0], [4.97, 4.13, 14.16], [1.28, 4.13, 14.16], [0.0, 1.28, 14.32], [0.0, 5.7, 16.54], [3.12, 2.93, 16.54], [4.37, 0.0, 16.54], [1.88, 0.0, 16.54], [0.0, 1.28, 18.76], [4.97, 4.13, 18.93], [1.28, 4.13, 18.93], [3.12, 6.8, 19.08], [3.12, 2.66, 21.16], [4.97, 8.26, 21.31], [1.28, 8.26, 21.31], [0.0, 5.41, 21.48], [0.0, 1.57, 23.7], [3.12, 7.06, 23.7], [4.37, 4.13, 23.7], [1.88, 4.13, 23.7], [0.0, 5.41, 25.92], [4.97, 0.0, 26.08], [1.28, 0.0, 26.08], [3.12, 2.66, 26.24], [3.12, 6.8, 28.32], [4.97, 4.13, 28.47], [1.28, 4.13, 28.47], [0.0, 1.28, 28.64], [0.0, 5.6, 30.97], [3.13, 2.9, 30.92], [4.39, -0.0, 30.74], [1.86, -0.0, 30.74], [6.25, 1.28, 32.96], [4.73, 4.06, 33.45], [1.54, 4.05, 33.46], [3.13, 6.74, 33.05], [3.15, 5.25, 46.75], [4.71, 7.31, 46.59], [3.15, 7.31, 44.56], [4.7, 5.24, 44.49], [3.14, 5.24, 42.31], [4.7, 7.31, 42.29], [3.14, 7.3, 40.09], [4.7, 5.24, 40.11], [3.14, 5.17, 37.85], [4.71, 7.29, 37.95], [3.14, 7.34, 35.89], [4.69, 5.33, 35.73], [3.15, 1.12, 46.75], [4.71, 3.18, 46.59], [3.15, 3.18, 44.56], [4.7, 1.11, 44.49], [3.14, 1.11, 42.31], [4.7, 3.18, 42.29], [3.14, 3.19, 40.11], [4.7, 1.12, 40.11], [3.14, 1.17, 37.89], [4.71, 3.19, 37.89], [3.14, 3.1, 35.4], [4.7, 1.11, 35.83], [0.03, 5.25, 46.75], [1.59, 7.31, 46.59], [0.03, 7.31, 44.56], [1.58, 5.24, 44.49], [0.02, 5.24, 42.31], [1.58, 7.31, 42.29], [0.02, 7.31, 40.1], [1.58, 5.24, 40.11], [0.02, 5.22, 37.86], [1.57, 7.29, 37.95], [0.02, 7.29, 35.67], [1.58, 5.33, 35.74], [0.03, 1.12, 46.75], [1.59, 3.18, 46.59], [0.03, 3.18, 44.56], [1.58, 1.11, 44.49], [0.02, 1.11, 42.31], [1.58, 3.18, 42.29], [0.02, 3.18, 40.09], [1.58, 1.12, 40.11], [0.02, 1.13, 37.87], [1.58, 3.19, 37.89], [0.02, 3.19, 35.58], [1.58, 1.1, 35.83]], "largest_force_eV_per_A": 0.014}, "notes_on_the_results": {"warnings": ["The Fermi level has reached r²SCAN's own conduction band, whose carriers hold it back, so the barriers are less sure. The edges are read just behind the relaxed atoms.", "A negative barrier's size isn't reliable, since the edges were corrected after the charge had settled, and the k-mesh misses the band's extremum. It means that there is little or no barrier, and that the other is about the gap."]}, "run_times": ["structure search with the learned potential PET-MAD and D3 (96 atoms): 114 s on 16 vCPUs (Intel Xeon).", "r²SCAN+rVV10 potentials and edges of a bulk crystal in our DFT code (12 atoms): 8 s on 16 vCPUs (AMD EPYC).", "HSE06 band edges of a bulk crystal in our DFT code (12 atoms): 22 s on 16 vCPUs (AMD EPYC).", "r²SCAN+rVV10 relaxation of a slab in our DFT code, 3 runs (48 to 96 atoms): 36 to 596 s each on 16 vCPUs (AMD EPYC, Intel Xeon).", "r²SCAN+rVV10 single point of a slab in our DFT code, 3 runs (48 to 96 atoms): 20 to 439 s each on 16 vCPUs (AMD EPYC)."]}